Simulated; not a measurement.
{"reaction": "Nb(N(CH3)2)5 + SiH2Cl2 → NbH(N(CH3)2)4 + SiHCl2N(CH3)2", "what": "Exchange of ligands in the gas: N(CH3)2 on Nb changes places with H on the Si of SiH2Cl2.", "about": "One reaction of two uncharged molecules in the gas. The first is a precursor for atomic layer or chemical vapour deposition, a fragment of one or the product of its earlier exchanges, and the other a co-reactant, etchant, by-product or radical that it may meet. Such reactions run where doses overlap, and are only analogues of those on a surface. The reaction was listed by rule, so the same pair may react faster in another way, and its molecules may never have been made. Each is taken as a monomer, though some, such as BH3 and many of Al's, dimerise. Formulas show which atoms are joined, and no multiple bonds.", "method": {"program": "PySCF 2.15.1, in Gaussian basis sets with density fitting. Elements beyond Kr have scalar-relativistic core potentials, and lighter ones no relativity.", "search": "The learned potential OrbMol-v2 searched each molecule's shapes, conformers and spins. It sought the path from random guesses with the bonds half made, and by drawing the free molecules together, and followed each saddle down on both sides. Isomers of one complex are taken to interconvert freely.", "structures": "The lowest few forms of each molecule and the lowest path's saddles were relaxed in ωB97X-D3(BJ), in def2-TZVP with def2-SVP on C and H. So were that path's intermediates, and the reactants' complex and the deepest one where the potential binds them by over 34 kJ/mol, in one whole spin. That functional also gave the harmonic vibrations (by finite differences), the dipoles, the Mayer bond orders and the Hirshfeld charges, whose free atoms are spherical, spin-restricted Hartree–Fock ones.", "energies": "Single points on those structures in def2-TZVPD, with no counterpoise correction. ωB97M-V is the main method, and each molecule has the spin that is lowest in it. Open shells are unrestricted, and so is a singlet saddle, pair's complex or molecule with a partly filled d shell, where ωB97X-D3(BJ) finds that lower. Those states were tested for stability only in that functional, from which the others start. The d⁰ molecules of Cr, Ru and Os were tested too, unless a doubt says otherwise, but are taken as open shells only where all four functionals prefer that by 8 kJ/mol or more, since exact exchange favours it. Other singlet molecules are restricted and untested. r²SCAN has no exact exchange, and usually puts barriers too low. Spin–orbit coupling is left out, but for the levels of free O, OH and halogen atoms, which are from separate first-order PBE0 runs in our DFT code.", "thermal_terms": "Ideal gases at 1 bar, of rigid rotors with unscaled harmonic vibrations, each in one conformer. The entropy of modes under about 100 cm⁻¹ is damped by Grimme's formula. All the methods share these terms.", "rates": "Transition-state theory from the free reactants over each saddle, with Eckart's tunnelling. That is in series with their meeting, as hard spheres 5 Å across, and with the products' parting, by detailed balance with such a meeting (or for a single product, with its falling apart at kT/h). They're forward rates, in the limit of high pressure, with any complex in a steady state. An error of 10 kJ/mol changes one eightfold at 300 °C. The shared entropies' error can be tenfold too, and isn't in the spread."}, "known_errors": ["Against measurements on small molecules, ωB97M-V missed three of our five marks. Its reaction enthalpies are off by 7 kJ/mol on average (8%) in 27 cases with no transition metal, which passed, and by 20 (24%) in 14 with one, which missed. Its 16 rates of abstraction are off threefold on average, which passed. Its 12 other rates are off twentyfold, and their changes between like cases by 106%, which missed. The worst are its only two of transition metals: Ti(NMe2)4 with NH3 is ten million times too slow, for no known reason, and Fe(CO)4 with H2, which changes spin, 20,000 times too fast. Its 20 activation energies are off by 7 kJ/mol (42%), which missed. In that order CCSD(T), which lacks that Ti case, is off by 6%, 16%, elevenfold, eightfold and 21%. Four more cases have no calculated rate. Nearly all the rates are of silanes and germanes, and none is of Mo, W, Ru, Rh or Ir, nor of an exchange between centres, a silylation, an addition to an oxo or a transfer of O.", "In 47 random cases with a rate, most of them small, a separate search from other random starts gave one over ten times higher in 1 (2%), by 300,000 times, and over ten times lower in 2.", "DFT refines only the potential's lowest saddle for a stage, unless that fails. "], "molecules": {"Nb(N(CH3)2)5": {"spin": "singlet", "reacting_bonds": ["Nb–N 2.03 Å, order 0.93"], "charges_e": ["Nb +0.85"], "dipole_D": 0.55, "symmetry_number": 2}, "SiH2Cl2": {"spin": "singlet", "reacting_bonds": ["Si–H 1.47 Å, order 0.94"], "charges_e": ["Si +0.35"], "dipole_D": 1.23, "symmetry_number": 2}, "NbH(N(CH3)2)4": {"spin": "singlet", "reacting_bonds": ["Nb–H 1.74 Å, order 0.91"], "charges_e": ["Nb +0.76"], "dipole_D": 1.85, "symmetry_number": 1}, "SiHCl2N(CH3)2": {"spin": "singlet", "reacting_bonds": ["Si–N 1.69 Å, order 1.24"], "charges_e": ["Si +0.37"], "dipole_D": 2.58, "symmetry_number": 1}}, "reaction_enthalpy_at_298_K_kJ_mol": {"ωB97M-V": -19.4, "PW6B95-D3(BJ)": -9.9, "PBE0-D3(BJ)": -20.8, "r²SCAN-D4": -8.7, "range": "12.1 kJ/mol, 82% of their mean size", "signs": "agree"}, "of_which_zero_point_kJ_mol": -0.4, "reaction_entropy_at_298_K_J_mol_K": 49.0, "ωB97M-V_reaction_free_energy_at_1_bar_kJ_mol": {"100 °C": -36.7, "200 °C": -40.0, "300 °C": -43.1, "400 °C": -45.9}, "paths": [{"whole_spin": "singlet", "tries": 272, "path": "The lowest found. A lower one may exist.", "stages": [{"saddle_between": "the reactants' complex and the products' complex, by descents in DFT", "imaginary_mode_cm-1": "45i", "enthalpy_over_the_free_reactants_at_298_K_kJ_mol": {"ωB97M-V": 5.5, "PW6B95-D3(BJ)": -3.6, "PBE0-D3(BJ)": -3.9, "r²SCAN-D4": 8.1, "range": "12.0 kJ/mol, of values near zero", "signs": "differ"}, "of_which_zero_point_kJ_mol": 15.3, "entropy_at_298_K_J_mol_K": -216.2, "parting": ["Nb–N 2.36 Å, order 0.44", "Si–H 1.51 Å, order 0.76"], "forming": ["Nb–H 2.42 Å, order 0.22", "Si–N 1.91 Å, order 0.67"], "other_bonds_between_the_two": ["Nb–Si 3.13 Å, order 0.15"], "charge_on_the_first_reactants_atoms_e": 0.41, "structure_Å": "Nb 0.00 0.00 0.00; C 2.20 1.79 -1.27; H 1.33 2.28 -1.72; H 2.85 1.44 -2.10; H 2.76 2.54 -0.69; N 1.80 0.68 -0.43; C 2.89 -0.25 -0.14; H 3.21 -0.78 -1.05; H 3.75 0.30 0.29; H 2.59 -0.98 0.62; C 1.10 -1.01 -2.81; H 1.58 -1.98 -3.02; H 1.89 -0.27 -2.64; H 0.56 -0.71 -3.73; N 0.20 -1.10 -1.68; C -0.89 -2.01 -2.01; H -0.49 -2.98 -2.37; H -1.54 -1.61 -2.81; H -1.52 -2.22 -1.13; C -0.31 3.24 0.62; H -0.29 4.07 1.34; H 0.53 3.39 -0.07; H -1.26 3.29 0.05; N -0.19 1.95 1.31; C -1.36 1.80 2.18; H -1.52 2.72 2.77; H -1.20 0.99 2.91; H -2.27 1.60 1.60; C -1.78 1.38 -1.86; H -2.07 0.78 -2.75; H -0.77 1.79 -2.06; H -2.47 2.24 -1.78; N -1.78 0.58 -0.66; C -3.07 0.00 -0.34; H -3.47 -0.59 -1.19; H -3.00 -0.67 0.53; H -3.81 0.79 -0.10; C -1.02 -1.64 2.26; H -0.38 -1.49 3.15; H -1.77 -0.84 2.25; H -1.57 -2.59 2.37; N -0.25 -1.65 1.03; C 0.63 -2.81 0.95; H 0.04 -3.73 1.09; H 1.11 -2.84 -0.04; H 1.41 -2.78 1.72; Cl 0.94 2.58 4.02; Si 1.47 1.66 2.21; H 1.03 0.21 2.18; H 2.15 2.66 1.37; Cl 3.42 0.90 2.94"}], "lowest_complexes_found": [{"what": "the products' complex", "enthalpy_over_the_free_reactants_at_298_K_kJ_mol": {"ωB97M-V": -46.7, "PW6B95-D3(BJ)": -44.3, "PBE0-D3(BJ)": -42.0, "r²SCAN-D4": -22.6, "range": "24.1 kJ/mol, 62% of their mean size", "signs": "agree"}, "entropy_at_298_K_J_mol_K": -221.2, "parting": ["Nb–N 2.38 Å, order 0.36", "Si–H 2.46 Å, order 0.04"], "forming": ["Nb–H 1.73 Å, order 0.86", "Si–N 1.82 Å, order 0.86"], "other_bonds_between_the_two": ["N–Si 1.95 Å, order 0.67"], "charge_on_the_first_reactants_atoms_e": 0.3}]}], "rates": {"°C": [100, 200, 300, 400], "log10_rate_constant_cm3_per_molecule_and_s": {"ωB97M-V": [-18.5, -18.2, -17.9, -17.7], "PW6B95-D3(BJ)": [-17.2, -17.2, -17.1, -17.0], "PBE0-D3(BJ)": [-17.2, -17.1, -17.1, -17.0], "r²SCAN-D4": [-18.9, -18.5, -18.2, -17.9], "range": [1.7, 1.4, 1.1, 0.9]}, "ωB97M-V_log10_chance_per_collision": [-8.9, -8.6, -8.4, -8.3], "ωB97M-V_limited_at_300_°C_by": "a saddle", "ωB97M-V_tunnelling_factor_at_the_highest_saddle": [1.0, 1.0, 1.0, 1.0]}, "doubts": ["Some of these results are doubtful; see the notes after them."], "notes_on_the_results": {"doubts": ["Its highest saddle lies below the free reactants in electronic energy, where transition-state theory overstates the rate. No barrier was sought on the way into the complex before it."]}, "run_times": ["search over shapes, conformers and spins, with the learned potential OrbMol-v2, 2 runs (38 to 46 atoms): 208 to 304 s each on 16 vCPUs (AMD EPYC).", "ωB97X-D3(BJ) relaxations and vibrations, and single points in four functionals, in PySCF (46 atoms): 6,628 s on 32 vCPUs (AMD EPYC).", "search over shapes, conformers and spins, with the learned potential OrbMol-v2, 2 runs (5 to 13 atoms): 13 to 41 s each on 4 vCPUs (AMD EPYC, Intel Xeon).", "ωB97X-D3(BJ) relaxations and vibrations, and single points in four functionals, in PySCF (5 atoms): 66 s on 4 vCPUs (AMD EPYC).", "ωB97X-D3(BJ) relaxations and vibrations, and single points in four functionals, in PySCF (38 atoms): 10,850 s on 16 vCPUs (AMD EPYC).", "ωB97X-D3(BJ) relaxations and vibrations, and single points in four functionals, in PySCF (13 atoms): 330 s on 8 vCPUs (AMD EPYC).", "search for a reaction's path, with the learned potential OrbMol-v2 (51 atoms): 9,019 s on 16 vCPUs (AMD EPYC).", "a saddle search in PySCF, with no result as it passed its time limit: 60,004 s on 32 vCPUs (AMD EPYC).", "ωB97X-D3(BJ) saddle search and vibrations, and single points in four functionals, in PySCF (51 atoms): 44,133 s on 60 vCPUs (Intel Xeon).", "ωB97X-D3(BJ) relaxation of a complex, its vibrations, and single points in four functionals, in PySCF (51 atoms): 30,250 s on 32 vCPUs (AMD EPYC).", "search for a reaction's path, with the learned potential OrbMol-v2 (51 atoms): 6,278 s on 32 vCPUs (AMD EPYC)."]}